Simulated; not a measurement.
{"formula": "Zn3V2O8", "space_group": "C2/c", "property": "effective masses", "method": {"name": "r²SCAN without spin–orbit coupling or phonons, as the bare bands' conductivity masses, averaged over each edge's carriers at 300 K", "program": "The DFT code and BoltzTraP2 26.3.1"}, "notes": ["A carrier's mass is the harmonic mean over directions.", "The distance to the next band is the least at one k-point, among the states within 0.1 eV of the edge.", "The remaining notes are on the crystal's structure and ground state.", "In our tests on thirteen oxides of pentavalent V, the gap in r²SCAN was from 13% narrower than the measured one to 30% wider, and more often wider."], "caution": "Some of these results are doubtful; see the notes after them.", "values": {"electron_mass_mₑ": 3.9, "electron_masses_by_direction_mₑ": {"at 9° from [101]": 3.1, "at 7° from [10−1]": 3.5, "along b": 6.2}, "electron_density_of_states_mass_mₑ": 4.1, "effective_density_of_conduction_states_at_300_K_per_cm3": 2.1e+20, "conduction_bottom_at": "Γ", "distance_to_the_next_conduction_band_eV": 0.03, "hole_mass_mₑ": 4.6, "hole_masses_by_direction_mₑ": {"at 7° from the normal to the bc plane": 3.3, "at 7° from c": 3.9, "along b": 11}, "hole_density_of_states_mass_mₑ": 4.8, "effective_density_of_valence_states_at_300_K_per_cm3": 2.6e+20, "valence_top_at": "Γ", "distance_to_the_next_valence_band_eV": 0.01}, "structure": {"cell": {"a": 9.795, "b": 6.858, "c": 10.111, "beta": 110.41}, "sites": [["Zn", "4e", 0, 0.2158, 0.25], ["Zn", "8f", 0.1394, 0.4203, 0.9723], ["V", "8f", 0.1678, 0.1642, 0.6861], ["O", "8f", 0.0716, 0.0396, 0.1409], ["O", "8f", 0.0716, 0.3624, 0.5939], ["O", "8f", 0.2056, 0.1959, 0.8647], ["O", "8f", 0.1719, 0.3669, 0.3525]], "relaxed_in": "r²SCAN", "starting_structure": "a guess, made by putting other elements into another crystal's structure, and relaxing or resizing it with learned potentials"}, "ground_state": {"method": "r²SCAN", "program": "dft", "energy_above_hull_meV_per_atom": 3, "magnetic_order": "none"}, "notes_on_the_results": {"notes": ["The remaining notes are on the crystal's structure and ground state.", "The crystal's relaxation moved far from the starting structure."], "on_the_method": {"known_error": "We have no test on bands as narrow as its electrons' and holes', whose masses depend strongly on the functional, and whose real carriers often hop as small polarons."}}, "run_times": {"this_property": ["r²SCAN single point with band energies, 5 runs (26 atoms, 30 k-points): from 16 s (bands at 57 k-points) to 46 s (bands at 281 k-points) on 16 vCPUs (AMD EPYC), summing to 2.6 min.", "BoltzTraP2, band interpolation and Boltzmann transport (26 atoms, 12 bands, 474 irreducible k-points): 7 s on 4 vCPUs (Intel Xeon).", "Together these used 42 vCPU-minutes."]}}